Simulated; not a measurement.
{"material": "P4₂/mnm RuO₂(110) on P4mm PbTiO₃(100)", "family": "metals on semiconductors and insulators", "design": {"substrate": "PbTiO3", "film": "RuO2", "fit": 1}, "method": "One abrupt interface between two stoichiometric slabs in vacuum, at 0 K, with the film strained to the substrate. Indices are on the axes of each space group's standard setting. Each crystal was relaxed beforehand in r²SCAN+rVV10 in VASP. The learned potential PET-MAD ranked its faces and endings, and with D3 chose the arrangement, and but for magnetic metals and some other magnets set the film's thinning and inner displacements and each slab's far face, which DFT holds as they are. r²SCAN+rVV10 in our DFT code (PAW, 480 eV, dipole correction) relaxed up to 6 Å on each side of the interface, and the same atoms of each slab alone, for up to three pairs of endings. The values are those of the pair with the highest work of separation less the cost of its two cuts, which is the potential's less what the bare slabs gain in DFT. Band edges are those of the unstrained bulk crystals in HSE06, plus any spin–orbit shift from r²SCAN in VASP, lined up by the atoms' potentials in each slab's middle, and followed to the interface along any field there.", "check_against_measurements": {"summary": "The barriers were compared with published measurements on 249 pairs, whatever face was measured and with a pair's two barriers related by its measured gap, and were 0.45 eV off for electrons and 0.53 for holes (root mean square), with the largest misses on wide gaps. Their differences between two substrates under one metal beat predicting none, though for electrons only narrowly without the gaps of over 5 eV, but those between two metals on one substrate didn't: they were 0.44 eV off against 0.38, though 70% of those measured at 0.2 eV or more had the right sign. The works were compared with those of 62 pairs, mostly from liquid drops on ceramics or glass and then raised by 28% (the median by which the solid metals' calculated surface energies exceed their liquids' measured surface tensions), and were 0.76 J/m² too high on average, most of all on nitrides, SiC and diamond, and their differences were worse than predicting none (1.04 against 0.54 J/m²). The dipole is unchecked. Where two metals' barriers were calculated to differ by 0.65 eV or more, the measured difference was typically a third of that, so a ranking of metals is the calculation's, and may not hold in real contacts. The 25 electron barriers that were calculated at 0.6 eV or less, with 1.5 eV or more for holes, were 0.5 eV too low on average. About a fifth of the library was added after this comparison: most of its magnets, ordered alloys and semimetals, every crystal of over 24 atoms, and those with Pr, Nd or a noble gas. Eleven electron barriers with those metals, seven of them Cr's, were then 0.77 eV off, or 0.43 without Cr on BN, which was 2.2 eV too low. Three more were stopped unfinished.", "properties": {"electron barrier": {"bar": "missed, with an error in a change of substrate of 0.63 eV, against a bar of 0.40 and 1.31 for predicting no change", "least_change_taken_as_resolved": "0.65 eV"}, "hole barrier": {"bar": "missed, with an error in a change of substrate of 0.80 eV, against a bar of 0.40 and 1.71 for predicting no change", "least_change_taken_as_resolved": "0.8 eV"}}, "failed": {"a barrier's change between two metals on one substrate": "an error of 0.44 eV, against a bar of 0.40 and 0.38 for predicting no change", "work of separation": "an error in a change of 1.04 J/m², against a bar of 0.45 and 0.54 for predicting no change"}}, "known_limit": "Against measurements of liquid metals on crystals with a gap, this method's works of separation did worse than predicting no change. They are those of ideal, clean faces, and can be many times the measured ones, above all on diamond, SiC and nitrides.", "warnings": ["Nothing tests how far the two crystals would react in time, or whether this interface could be grown. Other faces, endings or oxygen contents can give very different values."], "caution": "Some of these results are doubtful; see the notes after them.", "substrate": {"formula": "PbTiO3", "space_group": "P4mm", "lattice_lengths_A": [3.895, 3.895, 4.133], "face": "(100)", "cells_in_the_ending": 1, "outer_planes_before_relaxing": "TiO₂, PbO at 1.9 Å", "on_the_relaxed_bare_face": "each element's outermost atom lies at a depth of 0.0 Å for O, 0.2 Å for Ti and 1.8 Å for Pb", "hse06_gap_eV": 2.86, "r2scan_rvv10_gap_without_spin_orbit_coupling_eV": 2.0, "spin_orbit_coupling_included": true, "bare_ionisation_energy_eV": 6.14, "bare_electron_affinity_eV": 3.28}, "film": {"formula": "RuO2", "space_group": "P4_2/mnm", "lattice_lengths_A": [4.469, 4.469, 3.11], "face": "(110)", "cells_in_the_ending": 1, "outer_planes_before_relaxing": "O, Ru₂O₂ at 1.2 Å, O at 2.5 Å", "on_the_relaxed_bare_face": "each element's outermost atom lies at a depth of 0.0 Å for O and 1.1 Å for Ru", "note": "The lattice lengths are the unstrained crystal's, and the bare levels the strained film's.", "bare_work_function_eV": 5.49}, "fit": "4 cells of RuO₂(110) on 5 of PbTiO₃(100), with [1-1-2] along [02-1], in 80.5 Å² and 221 atoms; the film is strained by +3.6% and −1.2% in the plane and +0.1% along its normal", "values": {"electron_barrier_eV": 1.58, "hole_barrier_eV": 1.28, "work_of_separation_J_per_m2": 1.47, "shortest_distance_across_A": 1.85, "interface_dipole_eV": 0.63}, "standard_errors": {}, "definitions": {"electron_barrier_eV": "The substrate's conduction edge less the Fermi level.", "hole_barrier_eV": "The Fermi level less the substrate's valence edge.", "work_of_separation_J_per_m2": "The energy to part the interface into two relaxed slabs, with the film still strained.", "shortest_distance_across_A": "The shortest distance between an atom of the substrate and one of the film.", "interface_dipole_eV": "How far joining raises the film's levels against the substrate's, from where a common vacuum level puts them."}, "search": ["the learned potential PET-MAD, with D3's dispersion, relaxed 32 placings of 2 pairs of endings, and has a work of separation of 1.46 J/m² for this one", "PbTiO₃ ends, before relaxing and in one cell of its face, in TiO₂, PbO at 1.9 Å", "RuO₂ ends, before relaxing and in one cell of its face, in O, Ru₂O₂ at 1.2 Å, O at 2.5 Å"], "other_endings": ["in the same DFT with PbTiO₃ ending in PbO, TiO₂ at 1.9 Å, which ranks 0.93 J/m² behind: electron barrier 2.60 eV, hole barrier 0.26 eV, dipole +0.62 eV and work of separation 0.56 J/m², with a bare ionisation energy of 5.13 eV for PbTiO₃ and O–Pb nearest across (its joined cell's furthest atom, of Pb, moved 0.39 Å; less sure, for charge in r²SCAN's own bands)"], "bonding": "shortest distance across 1.85 Å (O–Ti, the film's atom first); contacts within 1.17 times their covalent radii and 0.7 Å of both atoms' shortest: O–Ti 5.0 per nm² at 1.85–2.47 Å, Ru–O 5.0 per nm² at 1.95–2.20 Å", "structure": {"cell_A": [[-7.791, 4.133, 0.0], [-3.895, -8.266, 0.0], [0.0, 0.0, 44.8]], "symbols": "Pb O Ti O O Pb O Ti O O Pb O Ti O O Pb O Ti O O Pb O Ti O O Pb O Ti O O Pb O Ti O O Pb O Ti O O Pb O Ti O O Pb O Ti O O Pb O Ti O O Pb O Ti O O Pb O Ti O O Pb O Ti O O Pb O Ti O O Pb O Ti O O Pb O Ti O O Pb O Ti O O Pb O Ti O O Pb O Ti O O Pb O Ti O O Pb O Ti O O Pb O Ti O O Pb O Ti O O Pb O Ti O O O Ru Ru O O O O Ru Ru O O O O Ru Ru O O O O Ru Ru O O O O Ru Ru O O O O Ru Ru O O O O Ru Ru O O O O Ru Ru O O O O Ru Ru O O O O Ru Ru O O O O Ru Ru O O O O Ru Ru O O O O Ru Ru O O O O Ru Ru O O O O Ru Ru O O O O Ru Ru O O O", "substrate_atoms": 125, "positions_from_the_learned_potential_A": [[-7.78, -4.31, 6.94], [-5.85, -1.55, 6.92], [-5.84, -1.92, 8.77], [-5.85, -3.69, 8.78], [-7.79, -1.55, 8.8], [-7.78, -4.15, 10.8], [-5.85, -1.57, 10.78], [-5.84, -1.9, 12.71], [-5.84, -3.69, 12.71], [-7.79, -1.59, 12.71], [-7.79, -4.12, 14.66], [-5.84, -1.59, 14.66], [-5.84, -1.9, 16.61], [-5.84, -3.69, 16.61], [-7.79, -1.59, 16.61], [-7.79, -4.12, 18.55], [-5.84, -1.59, 18.55], [-5.84, -1.87, 20.55], [-5.79, -3.67, 20.54], [-7.8, -1.59, 20.46], [-7.99, -3.99, 22.41], [-5.84, -1.47, 22.42], [-5.46, -1.98, 24.89], [-5.85, -3.58, 24.11], [-8.03, -1.49, 25.1], [-7.78, -0.17, 6.94], [-5.85, 2.58, 6.92], [-5.84, 2.21, 8.77], [-5.85, 0.44, 8.78], [-7.79, 2.58, 8.8], [-7.78, -0.01, 10.8], [-5.85, 2.56, 10.78], [-5.84, 2.23, 12.71], [-5.84, 0.44, 12.71], [-7.79, 2.54, 12.71], [-7.79, 0.02, 14.66], [-5.84, 2.54, 14.66], [-5.84, 2.23, 16.61], [-5.84, 0.44, 16.61], [-7.79, 2.54, 16.61], [-7.79, 0.02, 18.55], [-5.84, 2.54, 18.55], [-5.85, 2.18, 20.51], [-5.88, 0.41, 20.4], [-7.8, 2.55, 20.45], [-7.76, -0.02, 22.35], [-5.9, 2.37, 22.36], [-5.94, 2.02, 24.42], [-5.64, 0.24, 25.01], [-7.76, 2.21, 24.05], [-3.89, -4.31, 6.94], [-1.95, -1.55, 6.92], [-1.94, -1.92, 8.77], [-1.95, -3.69, 8.78], [-3.9, -1.55, 8.8], [-3.89, -4.15, 10.8], [-1.95, -1.57, 10.78], [-1.95, -1.9, 12.71], [-1.95, -3.69, 12.71], [-3.9, -1.59, 12.71], [-3.9, -4.12, 14.66], [-1.95, -1.59, 14.66], [-1.95, -1.9, 16.61], [-1.95, -3.69, 16.61], [-3.9, -1.59, 16.61], [-3.9, -4.12, 18.55], [-1.95, -1.59, 18.55], [-1.92, -1.89, 20.51], [-1.92, -3.67, 20.51], [-3.89, -1.56, 20.49], [-4.08, -4.0, 22.4], [-1.96, -1.52, 22.41], [-1.9, -2.19, 24.27], [-2.07, -3.89, 24.1], [-3.76, -1.57, 24.27], [-3.89, -0.17, 6.94], [-5.85, -5.68, 6.92], [-5.84, -6.05, 8.77], [-1.95, 0.44, 8.78], [-7.79, -5.69, 8.8], [-3.89, -0.01, 10.8], [-5.85, -5.71, 10.78], [-5.84, -6.04, 12.71], [-1.95, 0.44, 12.71], [-7.79, -5.72, 12.71], [-3.9, 0.02, 14.66], [-5.84, -5.72, 14.66], [-5.84, -6.04, 16.61], [-1.95, 0.44, 16.61], [-7.79, -5.72, 16.61], [-3.9, 0.02, 18.55], [-5.84, -5.72, 18.55], [-5.86, -6.04, 20.57], [-1.94, 0.47, 20.47], [-7.77, -5.74, 20.5], [-3.9, -0.03, 22.5], [-5.69, -5.8, 22.59], [-6.27, -5.59, 24.49], [-2.12, 1.1, 25.27], [-7.98, -5.84, 24.05], [-7.78, 3.96, 6.94], [-9.74, -1.55, 6.92], [-9.73, -1.92, 8.77], [-9.74, -3.69, 8.78], [-3.9, -5.69, 8.8], [-7.78, 4.12, 10.8], [-9.74, -1.57, 10.78], [-9.74, -1.9, 12.71], [-9.74, -3.69, 12.71], [-3.9, -5.72, 12.71], [-3.9, -8.25, 14.66], [-9.74, -1.59, 14.66], [-9.74, -1.9, 16.61], [-9.74, -3.69, 16.61], [-3.9, -5.72, 16.61], [-3.9, -8.25, 18.55], [-9.74, -1.59, 18.55], [-9.78, -1.9, 20.51], [-9.77, -3.69, 20.53], [-3.9, -5.7, 20.48], [-11.6, -4.15, 22.55], [-9.68, -1.64, 22.41], [-9.67, -1.91, 24.36], [-9.68, -3.7, 24.01], [-3.45, -5.98, 25.27], [-5.22, -0.11, 37.88], [-6.18, 2.99, 36.61], [-3.75, 0.4, 36.79], [-8.23, -5.94, 36.77], [-9.01, -3.59, 36.77], [-5.21, -0.12, 35.5], [-6.18, 2.99, 34.75], [-5.21, -0.11, 33.56], [-8.62, -4.76, 33.53], [-9.19, -2.86, 33.54], [-4.15, 1.6, 33.55], [-6.18, 2.98, 32.31], [-5.21, -0.11, 31.61], [-6.18, 2.99, 30.38], [-3.75, 0.4, 30.37], [-8.22, -5.97, 30.38], [-9.02, -3.56, 30.39], [-5.22, -0.13, 29.11], [-6.18, 3.01, 28.46], [-5.26, 0.0, 27.16], [-8.6, -4.74, 27.25], [-9.21, -2.87, 27.13], [-4.15, 1.63, 27.26], [-6.14, 2.88, 26.04], [-2.29, 0.92, 37.88], [-7.16, -4.25, 36.61], [-4.72, -6.83, 36.79], [-5.31, -4.9, 36.77], [-6.09, -2.56, 36.77], [-2.29, 0.92, 35.5], [-7.16, -4.25, 34.75], [-2.29, 0.92, 33.56], [-5.7, -3.73, 33.53], [-6.27, -1.82, 33.54], [-5.12, -5.64, 33.55], [-7.16, -4.25, 32.31], [-2.29, 0.92, 31.61], [-7.17, -4.24, 30.4], [-4.72, -6.83, 30.39], [-5.3, -4.93, 30.38], [-6.1, -2.53, 30.39], [-2.28, 0.89, 29.17], [-7.18, -4.23, 28.48], [-2.28, 0.94, 27.23], [-5.7, -3.79, 27.28], [-6.25, -1.81, 26.88], [-5.11, -5.63, 27.35], [-7.06, -4.51, 26.07], [-3.27, -6.31, 37.88], [-4.24, -3.21, 36.61], [-9.59, -1.67, 36.79], [-2.38, -3.87, 36.77], [-3.17, -1.53, 36.77], [-3.26, -6.32, 35.5], [-4.24, -3.21, 34.75], [-3.26, -6.31, 33.56], [-2.77, -2.7, 33.53], [-3.35, -0.79, 33.54], [-2.2, -4.6, 33.55], [-4.23, -3.22, 32.31], [-3.26, -6.31, 31.61], [-4.24, -3.21, 30.4], [-9.58, -1.66, 30.37], [-2.38, -3.89, 30.37], [-3.18, -1.5, 30.4], [-3.24, -6.33, 29.16], [-4.28, -3.17, 28.49], [-3.27, -6.26, 27.21], [-2.83, -2.62, 27.28], [-3.4, -0.71, 27.18], [-2.22, -4.52, 27.22], [-4.33, -3.08, 26.07], [-8.14, -1.15, 37.88], [-1.32, -2.18, 36.61], [-6.67, -0.63, 36.79], [-7.25, 1.3, 36.77], [-0.25, -0.49, 36.77], [-8.13, -1.15, 35.5], [-1.31, -2.18, 34.75], [-8.13, -1.15, 33.56], [-7.64, 2.47, 33.53], [-4.32, -8.02, 33.54], [-7.07, 0.56, 33.55], [-1.31, -2.18, 32.31], [-8.13, -1.15, 31.61], [-1.32, -2.17, 30.39], [-6.68, -0.63, 30.35], [-7.25, 1.27, 30.36], [-0.25, -0.46, 30.4], [-8.12, -1.15, 29.09], [-1.35, -2.12, 28.48], [-8.17, -1.12, 27.12], [-7.68, 2.52, 27.28], [-4.3, -7.99, 27.23], [-7.15, 0.6, 27.2], [-1.41, -2.01, 26.08]], "relaxed_positions_A": [[-7.78, -4.31, 6.94], [-5.85, -1.55, 6.92], [-5.84, -1.92, 8.77], [-5.85, -3.69, 8.78], [-7.79, -1.55, 8.8], [-7.78, -4.15, 10.8], [-5.85, -1.57, 10.78], [-5.84, -1.9, 12.71], [-5.84, -3.69, 12.71], [-7.79, -1.59, 12.71], [-7.79, -4.12, 14.66], [-5.84, -1.59, 14.66], [-5.84, -1.9, 16.61], [-5.84, -3.69, 16.61], [-7.79, -1.59, 16.61], [-7.79, -4.12, 18.55], [-5.84, -1.59, 18.55], [-5.85, -1.85, 20.49], [-5.8, -3.63, 20.56], [-7.79, -1.6, 20.48], [-7.98, -4.01, 22.4], [-5.93, -1.43, 22.6], [-5.59, -1.84, 24.4], [-5.8, -3.61, 24.06], [-7.96, -1.48, 25.08], [-7.78, -0.17, 6.94], [-5.85, 2.58, 6.92], [-5.84, 2.21, 8.77], [-5.85, 0.44, 8.78], [-7.79, 2.58, 8.8], [-7.78, -0.01, 10.8], [-5.85, 2.56, 10.78], [-5.84, 2.23, 12.71], [-5.84, 0.44, 12.71], [-7.79, 2.54, 12.71], [-7.79, 0.02, 14.66], [-5.84, 2.54, 14.66], [-5.84, 2.23, 16.61], [-5.84, 0.44, 16.61], [-7.79, 2.54, 16.61], [-7.79, 0.02, 18.55], [-5.84, 2.54, 18.55], [-5.85, 2.19, 20.5], [-5.87, 0.4, 20.46], [-7.8, 2.52, 20.45], [-7.86, 0.1, 22.33], [-5.89, 2.4, 22.36], [-5.93, 2.06, 24.44], [-5.64, 0.27, 24.99], [-7.76, 2.22, 24.05], [-3.89, -4.31, 6.94], [-1.95, -1.55, 6.92], [-1.94, -1.92, 8.77], [-1.95, -3.69, 8.78], [-3.9, -1.55, 8.8], [-3.89, -4.15, 10.8], [-1.95, -1.57, 10.78], [-1.95, -1.9, 12.71], [-1.95, -3.69, 12.71], [-3.9, -1.59, 12.71], [-3.9, -4.12, 14.66], [-1.95, -1.59, 14.66], [-1.95, -1.9, 16.61], [-1.95, -3.69, 16.61], [-3.9, -1.59, 16.61], [-3.9, -4.12, 18.55], [-1.95, -1.59, 18.55], [-1.92, -1.87, 20.5], [-1.94, -3.66, 20.53], [-3.92, -1.56, 20.56], [-4.0, -4.06, 22.37], [-1.93, -1.49, 22.4], [-1.92, -2.17, 24.28], [-2.06, -3.88, 24.08], [-3.79, -1.58, 24.2], [-3.89, -0.17, 6.94], [-5.85, -5.68, 6.92], [-5.84, -6.05, 8.77], [-1.95, 0.44, 8.78], [-7.79, -5.69, 8.8], [-3.89, -0.01, 10.8], [-5.85, -5.71, 10.78], [-5.84, -6.04, 12.71], [-1.95, 0.44, 12.71], [-7.79, -5.72, 12.71], [-3.9, 0.02, 14.66], [-5.84, -5.72, 14.66], [-5.84, -6.04, 16.61], [-1.95, 0.44, 16.61], [-7.79, -5.72, 16.61], [-3.9, 0.02, 18.55], [-5.84, -5.72, 18.55], [-5.85, -6.06, 20.53], [-1.95, 0.45, 20.46], [-7.76, -5.76, 20.5], [-3.8, 0.08, 22.45], [-5.7, -5.85, 22.58], [-6.26, -5.59, 24.45], [-2.13, 1.07, 25.23], [-7.97, -5.86, 24.04], [-7.78, 3.96, 6.94], [-9.74, -1.55, 6.92], [-9.73, -1.92, 8.77], [-9.74, -3.69, 8.78], [-3.9, -5.69, 8.8], [-7.78, 4.12, 10.8], [-9.74, -1.57, 10.78], [-9.74, -1.9, 12.71], [-9.74, -3.69, 12.71], [-3.9, -5.72, 12.71], [-3.9, -8.25, 14.66], [-9.74, -1.59, 14.66], [-9.74, -1.9, 16.61], [-9.74, -3.69, 16.61], [-3.9, -5.72, 16.61], [-3.9, -8.25, 18.55], [-9.74, -1.59, 18.55], [-9.77, -1.91, 20.49], [-9.75, -3.7, 20.51], [-3.89, -5.72, 20.47], [-11.58, -4.14, 22.57], [-9.67, -1.66, 22.41], [-9.63, -1.91, 24.35], [-9.63, -3.7, 24.05], [-3.43, -6.0, 25.24], [-5.26, -0.11, 37.85], [-6.23, 2.99, 36.58], [-3.79, 0.4, 36.76], [-8.27, -5.93, 36.74], [-9.05, -3.59, 36.74], [-5.25, -0.11, 35.47], [-6.23, 2.99, 34.72], [-5.25, -0.11, 33.53], [-8.66, -4.76, 33.5], [-9.23, -2.86, 33.51], [-4.19, 1.6, 33.52], [-6.22, 2.99, 32.28], [-5.25, -0.11, 31.58], [-6.22, 2.99, 30.36], [-3.79, 0.4, 30.33], [-8.25, -5.97, 30.35], [-9.06, -3.56, 30.38], [-5.25, -0.13, 29.08], [-6.21, 3.02, 28.44], [-5.29, -0.04, 27.14], [-8.6, -4.74, 27.24], [-9.24, -2.84, 27.11], [-4.17, 1.62, 27.21], [-6.18, 2.91, 26.06], [-2.34, 0.92, 37.85], [-7.2, -4.25, 36.58], [-4.77, -6.83, 36.76], [-5.35, -4.9, 36.74], [-6.13, -2.56, 36.74], [-2.33, 0.92, 35.47], [-7.2, -4.25, 34.72], [-2.33, 0.92, 33.53], [-5.74, -3.73, 33.5], [-6.31, -1.82, 33.51], [-5.16, -5.63, 33.52], [-7.2, -4.25, 32.28], [-2.33, 0.92, 31.58], [-7.2, -4.24, 30.38], [-4.76, -6.83, 30.34], [-5.34, -4.94, 30.37], [-6.14, -2.52, 30.38], [-2.33, 0.9, 29.11], [-7.22, -4.2, 28.51], [-2.32, 0.94, 27.17], [-5.77, -3.73, 27.24], [-6.33, -1.8, 27.09], [-5.16, -5.61, 27.3], [-7.08, -4.46, 25.99], [-3.31, -6.31, 37.85], [-4.28, -3.21, 36.58], [-9.64, -1.67, 36.76], [-2.43, -3.87, 36.74], [-3.21, -1.52, 36.74], [-3.3, -6.31, 35.47], [-4.28, -3.21, 34.72], [-3.3, -6.31, 33.53], [-2.82, -2.7, 33.5], [-3.39, -0.79, 33.51], [-2.24, -4.6, 33.52], [-4.28, -3.21, 32.28], [-3.3, -6.31, 31.58], [-4.28, -3.22, 30.37], [-9.63, -1.67, 30.33], [-2.42, -3.9, 30.35], [-3.22, -1.49, 30.37], [-3.28, -6.33, 29.1], [-4.31, -3.17, 28.47], [-3.32, -6.27, 27.17], [-2.88, -2.64, 27.26], [-3.43, -0.72, 27.13], [-2.24, -4.55, 27.19], [-4.37, -3.08, 26.15], [-8.18, -1.14, 37.85], [-1.36, -2.18, 36.58], [-6.72, -0.63, 36.76], [-7.3, 1.3, 36.74], [-0.29, -0.49, 36.74], [-8.17, -1.15, 35.47], [-1.36, -2.18, 34.72], [-8.17, -1.14, 33.53], [-7.69, 2.47, 33.5], [-4.36, -8.02, 33.51], [-7.11, 0.57, 33.52], [-1.36, -2.18, 32.28], [-8.17, -1.15, 31.58], [-1.36, -2.18, 30.37], [-6.71, -0.63, 30.32], [-7.28, 1.27, 30.34], [-0.29, -0.46, 30.37], [-8.18, -1.14, 29.06], [-1.39, -2.13, 28.48], [-8.17, -1.12, 27.12], [-7.7, 2.5, 27.28], [-4.34, -8.01, 27.21], [-7.17, 0.61, 27.21], [-1.43, -2.05, 26.07]], "largest_force_eV_per_A": 0.093}, "notes_on_the_results": {"warnings": ["The crystals have begun to react or mix, and the values include that. These atoms have lost at least half of their shortest bonds to their own crystal, and are bonded to the other: 1 O of PbTiO₃ (from Ti to Ru)."]}, "run_times": ["structure search with the learned potential PET-MAD and D3 (221 atoms): 769 s on 16 vCPUs (AMD EPYC).", "r²SCAN+rVV10 potentials and edges of a bulk crystal in our DFT code (5 atoms): 4 s on 16 vCPUs (AMD EPYC).", "HSE06 band edges of a bulk crystal in our DFT code (5 atoms): 10 s on 16 vCPUs (AMD EPYC).", "r²SCAN+rVV10 relaxation of a slab in our DFT code, 5 runs (96 to 221 atoms): 78 to 3,393 s each on 16 vCPUs (AMD EPYC, Intel Xeon).", "r²SCAN+rVV10 single point of a slab in our DFT code, 2 runs (221 atoms): 398 to 443 s each on 60 vCPUs (AMD EPYC).", "r²SCAN+rVV10 single point of a slab in our DFT code, 3 runs (96 to 125 atoms): 98 to 195 s each on 16 vCPUs (AMD EPYC, Intel Xeon)."]}